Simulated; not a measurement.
{"formula": "Ba7Ge(BO3)6", "space_group": "R-3", "property": "Bader charges", "method": {"name": "r²SCAN, with Bader's analysis of the density", "program": "our DFT code", "known_error": "In our tests on over 100 crystals, our DFT code's and VASP's mean charges of an element differed by 0.01 e in the median, and by about 0.3 e at most, in perchlorates, where our DFT code's match a calculation with all the electrons."}, "notes": ["Sites are numbered by element in the order of the structure's list, and are given only where an element's atoms differ by 0.05 e or more.", "A Bader charge is not an oxidation state: in a salt it's usually smaller, and in an alloy it also counts how the atoms share the space.", "Our own script averages the atoms' charges, and gives any maximum of the density on a bond between two like atoms of a non-metal or metalloid to those atoms.", "The remaining notes are on the crystal's structure and ground state.", "The gap in r²SCAN is typically 20 to 30% too narrow, by our tests."], "structure": {"cell": {"a": 13.019, "c": 9.494}, "sites": [["Ba", "3a", 0, 0, 0], ["Ba", "18f", 0.0362, 0.4694, 0.2989], ["Ge", "3b", 0, 0, 0.5], ["B", "18f", 0.0575, 0.1856, 0.2571], ["O", "18f", 0.0101, 0.2532, 0.212], ["O", "18f", 0.0285, 0.1375, 0.3948], ["O", "18f", 0.0338, 0.8643, 0.1776]], "relaxed_in": "r²SCAN", "starting_structure": "a guess, made by putting other elements into another crystal's structure, and relaxing or resizing it with learned potentials"}, "values": {"mean_charges_e": {"Ba": 1.63, "Ge": 2.58, "B": 2.39, "O": -1.57}, "charges_of_unlike_sites_e": {"O1": -1.6, "O2": -1.52, "O3": -1.6}, "mean_basin_volumes_Å3": {"Ba": 24.0, "Ge": 6.3, "B": 1.6, "O": 15.6}}, "ground_state": {"method": "r²SCAN", "program": "our DFT code", "energy_above_hull_meV_per_atom": 9, "magnetic_order": "none"}, "run_times": {"this_property": ["Our DFT code, r²SCAN single point with Bader charges (32 atoms, 100 k-points): 18 s on 16 vCPUs (AMD EPYC)."]}}